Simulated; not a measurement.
{"subject": "Diffusion of F along the Σ7 (321)[-111] symmetric tilt boundary of Rh (fcc)", "series": ["Solutes and the host's own atoms diffusing along the Σ7 (321)[-111] symmetric tilt boundary of Rh (fcc), in which the moving element changes", "Diffusion of F along grain boundaries of Rh (fcc), in which the boundary changes", "Diffusion of F along the Σ7 (321)[-111] symmetric tilt boundary of metals, in which the host changes"], "method": "Plane-wave PAW r²SCAN, at a cutoff of 570 eV, with no spin–orbit coupling, zero-point energy, tunnelling or entropy. The periodic cell has 144 sites and one defect, 8.5 Å from its images. Its size is fixed, as are the atoms at its second boundary, 12.4 Å away. The perfect crystal's cell has 108 sites, and meshes that are about as dense. A learned potential proposed the defect's forms and the hops between them, some of several atoms at once, within about 4.5 Å of the boundary. An optimiser of ours then relaxed on r²SCAN's forces the forms that might be lowest, and the forms and saddles of the lowest routes, aiming at 0.03 eV/Å, on 5 k-points and with a Gaussian smearing of 0.25 eV. Those runs had no spin. For some lesser hop it found only a path that stays under the route's top, and no saddle. Hops in which atoms pass from site to site in a ring round the cell were left out. Each relaxed hop was traced from end to end, in steps that move no atom by more than about 1 Å, so a short one may have no points but its ends and its top. No frequencies were calculated. Each energy is a single point on 29 k-points, with a search for lower electronic states, extrapolated from a smearing of 0.15 eV. There the program solves a few k-points and interpolates to the rest, and the search's trials take a coarser mesh. The other methods are such single points on r²SCAN's deciding structures, on 29 k-points, scaled to their own volume of Rh: PBEsol (510 eV, lengths × 0.9943) and RPBE (510 eV, lengths × 1.0142). Lengths, charges and moments are r²SCAN's. A route is a chain of hops that carries F on without end, at least partly along the named direction, and its migration barrier is its highest point over that defect's lowest form. A guest and its vacancy or extra atom travel together, within about half the cell's width, so routes on which they part are left out. Each activation energy counts from the lowest state in its own cell, so where the boundary binds the mover it can have a higher one than the crystal and still carry more. An activation energy adds the cost of forming that defect from the lowest state of F in the same cell, with the host's atoms taken from or given to the perfect crystal.", "known_errors": "In random cases without a gap, a second search, twice as hard and on another potential, changed the easiest direction's value by 0.03 eV on average (2% of the mean value), and by over 0.1 eV in 4 of 32, and the other direction's by 0.02 eV on average (1% of the mean value), and by over 0.1 eV in 3 of 32. In tests, mostly of metals' grain boundaries, a new search in a cell of about twice the area changed the easiest direction's value by 0.15 eV on average (8% of the mean value), and by over 0.1 eV in 7 of 12, and the other direction's by 0.13 eV on average (6% of the mean value), and by over 0.1 eV in 3 of 11. One ordered boundary or interface at 0 K isn't a real one, which is more disordered and has many routes.", "lab_check": "This sort missed its lab check, of activation energies in metals. Differences between guests in one metal were off by 0.41 eV, or 148% of their measured size. Differences between metals' self-diffusion were off by 0.50 eV, or 54% of their measured size. Most guests' measurements are of the triple product, which includes segregation, and were compared with the route's top over the guest in the perfect crystal. The median of three of our higher-energy boundaries stood for a polycrystal. Each was taken in its easiest direction, though a real polycrystal needs the harder ones too.", "clean_boundary": {"method": "r²SCAN", "crystal": "fcc", "sigma": 7, "disorientation_deg": 38.21, "energy_J_m2": 1.349, "excess_volume_A": 0.25, "work_of_separation_J_m2": 4.01, "roomiest_hole_radius_A": 2.13, "roomiest_hole_radius_in_the_bulk_A": 1.9, "repeat_in_coincidence_cells": 1, "found_by": "A search of 1,778 trials on interatomic potentials, ranked by the learned PET-MAD, varied the grains' slide, the boundary's number of atoms and its repeat, at the crystal's composition. r²SCAN relaxed the lowest candidates, and this is the lowest of those that ended soundly, or the simplest that ties with it."}, "in_the_perfect_crystal": [{"defect": "F on a site", "searched": {"PET-MAD": {"starts": 5, "forms": 1}, "r²SCAN": {"forms": 1}}, "forms": [{"form": "A", "F": {"neighbours_A": {"Rh": [2.3, 2.32, 2.32]}, "next_atom_beyond_those_A": 2.74, "Voronoi_volume_A3": 13.7, "from_the_nearest_Rh_site_A": 0.54, "Bader_charge_e": -0.68}, "over_the_lowest_form_eV": {"r²SCAN": 0.0}}], "lowest_form_over_the_lowest_state_of_F_here_eV": {"r²SCAN": 0.0, "PBEsol": 0.0, "RPBE": 0.0}}, {"defect": "F in place of Rh, with one Rh vacancy", "searched": {"PET-MAD": {"starts": 24, "forms": 8, "paths": 136}, "r²SCAN": {"forms": 1, "paths": 1}}, "forms": [{"form": "A", "F": {"neighbours_A": {"Rh": [2.29, 2.3, 2.31, 2.32]}, "next_atom_beyond_those_A": 3.01, "Voronoi_volume_A3": 16.3, "from_the_nearest_Rh_site_A": 1.34, "Bader_charge_e": -0.68}, "emptiest_Rh_site_before_it_was_emptied": {"neighbours_A": {"Rh": [2.69, 2.69, 2.69, 2.69, 2.69, 2.69, 2.69, 2.69, 2.69, 2.69, 2.69, 2.69]}, "next_atom_beyond_those_A": 3.8, "Voronoi_volume_A3": 13.7}, "nearest_atom_to_that_site_now_A": 1.34, "F_to_that_A": 1.34, "over_the_lowest_form_eV": {"r²SCAN": 0.0}}], "lowest_form_over_the_lowest_state_of_F_here_eV": {"r²SCAN": 0.72, "PBEsol": 0.96, "RPBE": 0.68}, "main_hops": [{"hop": 1, "between_forms": ["A", "A"], "atoms_that_move_A": [["Rh", 2.65], ["F", 1.34]], "F_at_the_top": {"neighbours_A": {"Rh": [2.11, 2.43, 2.5, 2.51, 2.57, 2.66, 2.73, 2.77, 2.79]}, "next_atom_beyond_those_A": 2.96, "Voronoi_volume_A3": 12.9, "Bader_charge_e": -0.69}, "top_over_its_two_ends_eV": {"r²SCAN": [1.91, 1.91]}, "top_over_the_lowest_form_eV": {"r²SCAN": 1.91}}], "lowest_route_in_any_direction": {"hops_in_a_repeat": 2, "repeat_A": 2.69, "highest_hop": 1, "migration_barrier_eV": {"r²SCAN": 1.91, "PBEsol": 2.0, "RPBE": 1.81}}}, {"defect": "F as an interstitial", "searched": {"PET-MAD": {"starts": 23, "forms": 2, "paths": 8}, "r²SCAN": {"forms": 2, "paths": 1}}, "forms": [{"form": "A", "F": {"neighbours_A": {"Rh": [1.99, 1.99, 1.99, 1.99]}, "next_atom_beyond_those_A": 3.15, "Voronoi_volume_A3": 11.0, "Bader_charge_e": -0.65}, "over_the_lowest_form_eV": {"r²SCAN": 0.0}}, {"form": "B", "F": {"neighbours_A": {"Rh": [2.13, 2.14, 2.14, 2.16, 2.16, 2.17]}, "next_atom_beyond_those_A": 3.24, "Voronoi_volume_A3": 9.9, "Bader_charge_e": -0.7}, "over_the_lowest_form_eV": {"r²SCAN": 1.04}}], "lowest_form_over_the_lowest_state_of_F_here_eV": {"r²SCAN": 1.42, "PBEsol": 1.62, "RPBE": 1.52}, "main_hops": [{"hop": 1, "between_forms": ["A", "B"], "atoms_that_move_A": [["F", 1.67]], "F_at_the_top": {"neighbours_A": {"Rh": [2.13, 2.14, 2.14, 2.16, 2.16, 2.17]}, "next_atom_beyond_those_A": 3.24, "Voronoi_volume_A3": 9.9, "Bader_charge_e": -0.7}, "top": "Its higher end, as no barrier was found between the two.", "top_over_its_two_ends_eV": {"r²SCAN": [1.04, 0.0]}, "top_over_the_lowest_form_eV": {"r²SCAN": 1.04}}], "lowest_route_in_any_direction": {"hops_in_a_repeat": 2, "repeat_A": 2.69, "highest_hop": 1, "migration_barrier_eV": {"r²SCAN": 1.04, "PBEsol": 0.84, "RPBE": 0.8}}}], "at_the_boundary": [{"defect": "F on a site", "searched": {"PET-MAD": {"starts": 25, "forms": 9}, "r²SCAN": {"forms": 3}}, "forms": [{"form": "A", "F": {"height_A": 0.36, "neighbours_A": {"Rh": [2.27, 2.27, 2.34, 2.4]}, "next_atom_beyond_those_A": 2.75, "Voronoi_volume_A3": 14.6, "from_the_nearest_Rh_site_A": 0.61, "Bader_charge_e": -0.69}, "over_the_lowest_form_eV": {"r²SCAN": 0.0}}], "lowest_form_over_the_lowest_state_of_F_here_eV": {"r²SCAN": 0.0, "PBEsol": 0.0, "RPBE": 0.0}}, {"defect": "F in place of Rh, with one Rh vacancy", "searched": {"PET-MAD": {"starts": 292, "forms": 233, "paths": 825}, "r²SCAN": {"forms": 12, "paths": 12, "further_tops_looked_at": 24}}, "forms": [{"form": "A", "F": {"height_A": 0.53, "neighbours_A": {"Rh": [2.17, 2.26, 2.39]}, "next_atom_beyond_those_A": 2.94, "Voronoi_volume_A3": 17.1, "from_the_nearest_Rh_site_A": 1.11, "Bader_charge_e": -0.7}, "emptiest_Rh_site_before_it_was_emptied": {"height_A": 0.52, "neighbours_A": {"Rh": [2.48, 2.52, 2.55, 2.58, 2.59, 2.6, 2.61, 2.64, 2.66]}, "next_atom_beyond_those_A": 3.45, "Voronoi_volume_A3": 14.0}, "nearest_atom_to_that_site_now_A": 1.44, "F_to_that_A": 1.44, "over_the_lowest_form_eV": {"r²SCAN": 0.0}}, {"form": "B", "F": {"height_A": 0.69, "neighbours_A": {"Rh": [2.15, 2.32, 2.47, 2.65]}, "next_atom_beyond_those_A": 2.8, "Voronoi_volume_A3": 16.6, "from_the_nearest_Rh_site_A": 1.13, "Bader_charge_e": -0.7}, "emptiest_Rh_site_before_it_was_emptied": {"height_A": 0.52, "neighbours_A": {"Rh": [2.48, 2.52, 2.55, 2.58, 2.59, 2.6, 2.61, 2.64, 2.66]}, "next_atom_beyond_those_A": 3.45, "Voronoi_volume_A3": 14.0}, "nearest_atom_to_that_site_now_A": 1.57, "F_to_that_A": 1.57, "over_the_lowest_form_eV": {"r²SCAN": 0.5}}, {"form": "C", "F": {"height_A": 0.59, "neighbours_A": {"Rh": [2.14, 2.17, 2.19]}, "next_atom_beyond_those_A": 2.76, "Voronoi_volume_A3": 15.8, "from_the_nearest_Rh_site_A": 1.24, "Bader_charge_e": -0.69}, "emptiest_Rh_site_before_it_was_emptied": {"height_A": 0.52, "neighbours_A": {"Rh": [2.48, 2.52, 2.55, 2.58, 2.59, 2.6, 2.61, 2.64, 2.66]}, "next_atom_beyond_those_A": 3.45, "Voronoi_volume_A3": 14.0}, "nearest_atom_to_that_site_now_A": 2.36, "F_to_that_A": 2.36, "over_the_lowest_form_eV": {"r²SCAN": 0.85}}, {"form": "D", "F": {"height_A": 0.76, "neighbours_A": {"Rh": [2.18, 2.23, 2.41]}, "next_atom_beyond_those_A": 2.71, "Voronoi_volume_A3": 14.7, "from_the_nearest_Rh_site_A": 0.66, "Bader_charge_e": -0.7}, "emptiest_Rh_site_before_it_was_emptied": {"height_A": 0.85, "neighbours_A": {"Rh": [2.48, 2.52, 2.6, 2.62, 2.64, 2.68, 2.73, 2.77, 2.89, 2.91]}, "next_atom_beyond_those_A": 3.2, "Voronoi_volume_A3": 14.9}, "nearest_atom_to_that_site_now_A": 2.17, "F_to_that_A": 3.05, "over_the_lowest_form_eV": {"r²SCAN": 1.07}}, {"form": "E", "F": {"height_A": 0.33, "neighbours_A": {"Rh": [2.11, 2.12]}, "next_atom_beyond_those_A": 2.5, "Voronoi_volume_A3": 14.1, "from_the_nearest_Rh_site_A": 0.78, "Bader_charge_e": -0.69}, "emptiest_Rh_site_before_it_was_emptied": {"height_A": 1.38, "neighbours_A": {"Rh": [2.55, 2.61, 2.63, 2.66, 2.68, 2.68, 2.72, 2.72, 2.73, 2.74, 2.91]}, "next_atom_beyond_those_A": 3.59, "Voronoi_volume_A3": 14.5}, "nearest_atom_to_that_site_now_A": 2.23, "F_to_that_A": 4.15, "over_the_lowest_form_eV": {"r²SCAN": 1.21}}], "lowest_form_over_the_lowest_state_of_F_here_eV": {"r²SCAN": 0.4, "PBEsol": 0.47, "RPBE": 0.28}, "main_hops": [{"hop": 1, "between_forms": ["D", "B"], "atoms_that_move_A": [["Rh", 2.16], ["F", 1.15]], "F_at_the_top": {"height_A": 0.72, "neighbours_A": {"Rh": [2.23, 2.29, 2.41, 2.54, 2.58]}, "next_atom_beyond_those_A": 2.86, "Voronoi_volume_A3": 14.6, "Bader_charge_e": -0.7}, "top_over_its_two_ends_eV": {"r²SCAN": [0.29, 0.86]}, "top_over_the_lowest_form_eV": {"r²SCAN": 1.36}}, {"hop": 2, "between_forms": ["one that isn't listed", "B"], "atoms_that_move_A": [["Rh", 2.08], ["F", 1.39]], "F_at_the_top": {"height_A": 1.11, "neighbours_A": {"Rh": [2.19, 2.35, 2.36, 2.45, 2.47]}, "next_atom_beyond_those_A": 2.85, "Voronoi_volume_A3": 13.8, "Bader_charge_e": -0.7}, "top_over_the_lowest_form_eV": {"r²SCAN": 1.37}}, {"hop": 3, "between_forms": ["one that isn't listed", "C"], "atoms_that_move_A": [["Rh", 2.54], ["F", 0.96]], "F_at_the_top": {"height_A": 0.77, "neighbours_A": {"Rh": [2.12, 2.13]}, "next_atom_beyond_those_A": 2.48, "Voronoi_volume_A3": 14.3, "Bader_charge_e": -0.68}, "top_over_the_lowest_form_eV": {"r²SCAN": 1.39}}, {"hop": 4, "between_forms": ["E", "A"], "atoms_that_move_A": [["Rh", 2.26], ["Rh", 2.18]], "Rh_at_the_top": {"height_A": 0.56, "neighbours_A": {"Rh": [2.5, 2.53, 2.58, 2.59, 2.59, 2.65, 2.67, 2.73, 2.91]}, "next_atom_beyond_those_A": 3.15, "Voronoi_volume_A3": 15.3, "Bader_charge_e": 0.02}, "top_over_its_two_ends_eV": {"r²SCAN": [0.2, 1.42]}, "top_over_the_lowest_form_eV": {"r²SCAN": 1.42}}, {"hop": 5, "between_forms": ["C", "E"], "atoms_that_move_A": [["F", 2.96], ["Rh", 0.96]], "F_at_the_top": {"height_A": 0.53, "neighbours_A": {"Rh": [2.2, 2.36, 2.46, 2.56, 2.58, 2.74, 2.75, 2.83]}, "next_atom_beyond_those_A": 2.89, "Voronoi_volume_A3": 13.8, "Bader_charge_e": -0.7}, "top_over_its_two_ends_eV": {"r²SCAN": [0.59, 0.23]}, "top_over_the_lowest_form_eV": {"r²SCAN": 1.44}}, {"hop": 6, "between_forms": ["one that isn't listed", "one that isn't listed"], "atoms_that_move_A": [["Rh", 2.3], ["F", 2.01]], "F_at_the_top": {"height_A": 0.26, "neighbours_A": {"Rh": [2.09, 2.11, 2.3]}, "next_atom_beyond_those_A": 2.57, "Voronoi_volume_A3": 14.1, "Bader_charge_e": -0.69}, "top_over_the_lowest_form_eV": {"r²SCAN": 1.45}}], "lowest_route_along_[-111]": {"hops_in_a_repeat": 12, "repeat_A": {"[-111]": 6.58, "[1-45]": 0.0}, "highest_hop": 2, "migration_barrier_eV": {"r²SCAN": 1.37, "PBEsol": 1.45, "RPBE": 1.32}}, "lowest_route_along_[1-45]": {"highest_hop": 6, "migration_barrier_eV": {"r²SCAN": 1.45, "PBEsol": 1.49, "RPBE": 1.4}}}, {"defect": "F as an interstitial", "searched": {"PET-MAD": {"starts": 84, "forms": 18, "paths": 103}, "r²SCAN": {"forms": 4, "paths": 7, "further_tops_looked_at": 2}}, "forms": [{"form": "A", "F": {"height_A": 0.31, "neighbours_A": {"Rh": [2.15, 2.16, 2.23, 2.24, 2.32]}, "next_atom_beyond_those_A": 2.71, "Voronoi_volume_A3": 11.3, "Bader_charge_e": -0.69}, "over_the_lowest_form_eV": {"r²SCAN": 0.0}}, {"form": "B", "F": {"height_A": 0.62, "neighbours_A": {"Rh": [2.07, 2.19, 2.23]}, "next_atom_beyond_those_A": 2.63, "Voronoi_volume_A3": 13.7, "Bader_charge_e": -0.68}, "host_atoms_well_off_their_sites": 1, "over_the_lowest_form_eV": {"r²SCAN": 0.42}}, {"form": "C", "F": {"height_A": 1.68, "neighbours_A": {"Rh": [2.09, 2.22, 2.33, 2.41]}, "next_atom_beyond_those_A": 2.7, "Voronoi_volume_A3": 13.5, "Bader_charge_e": -0.69}, "host_atoms_well_off_their_sites": 1, "over_the_lowest_form_eV": {"r²SCAN": 0.53}}, {"form": "D", "F": {"height_A": 1.82, "neighbours_A": {"Rh": [2.0, 2.08, 2.14, 2.19]}, "next_atom_beyond_those_A": 2.58, "Voronoi_volume_A3": 11.5, "Bader_charge_e": -0.68}, "host_atoms_well_off_their_sites": 1, "over_the_lowest_form_eV": {"r²SCAN": 0.93}}], "lowest_form_over_the_lowest_state_of_F_here_eV": {"r²SCAN": 0.67, "PBEsol": 0.66, "RPBE": 0.7}, "main_hops": [{"hop": 1, "between_forms": ["A", "A"], "atoms_that_move_A": [["F", 3.35]], "F_at_the_top": {"height_A": 0.25, "neighbours_A": {"Rh": [1.97, 1.98, 2.05]}, "next_atom_beyond_those_A": 2.61, "Voronoi_volume_A3": 12.9, "Bader_charge_e": -0.66}, "top_over_its_two_ends_eV": {"r²SCAN": [0.56, 0.56]}, "top_over_the_lowest_form_eV": {"r²SCAN": 0.56}}, {"hop": 2, "between_forms": ["A", "B"], "atoms_that_move_A": [["Rh", 1.54], ["F", 1.45]], "F_at_the_top": {"height_A": 0.21, "neighbours_A": {"Rh": [2.04, 2.07, 2.12]}, "next_atom_beyond_those_A": 2.65, "Voronoi_volume_A3": 12.6, "Bader_charge_e": -0.68}, "top_over_its_two_ends_eV": {"r²SCAN": [0.62, 0.2]}, "top_over_the_lowest_form_eV": {"r²SCAN": 0.62}}, {"hop": 3, "between_forms": ["A", "C"], "atoms_that_move_A": [["F", 2.79], ["Rh", 1.77]], "F_at_the_top": {"height_A": 1.42, "neighbours_A": {"Rh": [2.05, 2.05, 2.06, 2.39]}, "next_atom_beyond_those_A": 2.91, "Voronoi_volume_A3": 12.9, "Bader_charge_e": -0.67}, "top_over_its_two_ends_eV": {"r²SCAN": [0.93, 0.4]}, "top_over_the_lowest_form_eV": {"r²SCAN": 0.93}}, {"hop": 4, "between_forms": ["C", "D"], "atoms_that_move_A": [["F", 1.7], ["Rh", 1.13]], "F_at_the_top": {"height_A": 1.84, "neighbours_A": {"Rh": [2.05, 2.09, 2.11, 2.36]}, "next_atom_beyond_those_A": 2.63, "Voronoi_volume_A3": 11.6, "Bader_charge_e": -0.69}, "top_over_its_two_ends_eV": {"r²SCAN": [0.45, 0.04]}, "top_over_the_lowest_form_eV": {"r²SCAN": 0.97}}, {"hop": 5, "between_forms": ["B", "D"], "atoms_that_move_A": [["F", 2.04], ["Rh", 1.43], ["Rh", 0.8]], "F_at_the_top": {"height_A": 1.74, "neighbours_A": {"Rh": [2.03, 2.06, 2.08]}, "next_atom_beyond_those_A": 2.39, "Voronoi_volume_A3": 11.2, "Bader_charge_e": -0.69}, "top_over_its_two_ends_eV": {"r²SCAN": [0.72, 0.2]}, "top_over_the_lowest_form_eV": {"r²SCAN": 1.14}}], "lowest_route_along_[-111]": {"hops_in_a_repeat": 2, "repeat_A": {"[-111]": 6.58, "[1-45]": 0.0}, "highest_hop": 1, "migration_barrier_eV": {"r²SCAN": 0.56, "PBEsol": 0.7, "RPBE": 0.52}}, "lowest_route_along_[1-45]": {"hops_in_a_repeat": 5, "repeat_A": {"[-111]": 2.19, "[1-45]": 4.11}, "highest_hop": 5, "migration_barrier_eV": {"r²SCAN": 1.14, "PBEsol": 1.26, "RPBE": 1.08}}}], "result": {"in the perfect crystal": {"carried_in_r²SCAN_by": "F as an interstitial", "activation_energy_eV": {"r²SCAN": 2.46, "PBEsol": 2.47, "RPBE": 2.32}}, "along [-111]": {"carried_in_r²SCAN_by": "F as an interstitial", "activation_energy_eV": {"r²SCAN": 1.23, "PBEsol": 1.36, "RPBE": 1.22}}, "along [1-45]": {"carried_in_r²SCAN_by": "F as an interstitial", "activation_energy_eV": {"r²SCAN": 1.81, "PBEsol": 1.92, "RPBE": 1.67}}, "segregation_energy_eV_negative_if_bound": {"r²SCAN": -1.4, "PBEsol": -1.46, "RPBE": -1.29}, "easiest_top_over_the_lowest_state_in_the_perfect_crystal_eV": {"r²SCAN": -0.16, "PBEsol": -0.1, "RPBE": -0.07}, "easiest_direction_less_the_perfect_crystal_eV": {"r²SCAN": -1.23, "PBEsol": -1.11, "RPBE": -1.1}, "agreement": "The methods agree on the sign. In r²SCAN, PBEsol and RPBE the activation energy is lower along the boundary. They span 0.13 eV, or 11% of the largest.", "with_the_segregation_energy_counted": {"about": "That difference plus the segregation energy is the change in the activation energy of the flux of F, while it's dilute and in equilibrium with the perfect crystal. A strongly bound one soon fills its sites, and then gains less.", "easiest_direction_less_the_perfect_crystal_eV": {"r²SCAN": -2.62, "PBEsol": -2.57, "RPBE": -2.39}, "agreement": "The methods agree on the sign. In r²SCAN, PBEsol and RPBE that flux has a lower activation energy along the boundary. They span 0.23 eV, or 9% of the largest."}, "log10_rates": {"about": "The common logarithm of (kT/h) exp(−E/kT), per second, with that activation energy as E. The prefactor is assumed, and entropies and correlation are left out, so it may be off by a few powers of ten.", "at_100_C": {"easiest direction": {"r²SCAN": -3.7, "PBEsol": -5.5, "RPBE": -3.6, "spread": 1.9}, "perfect crystal": {"r²SCAN": -20.3, "PBEsol": -20.5, "RPBE": -18.4, "spread": 2.1}}, "at_400_C": {"easiest direction": {"r²SCAN": 3.9, "PBEsol": 3.0, "RPBE": 4.0, "spread": 1.0}, "perfect crystal": {"r²SCAN": -5.3, "PBEsol": -5.3, "RPBE": -4.2, "spread": 1.1}}}}, "structures": {"of": "F as an interstitial, at the boundary, relaxed in r²SCAN", "cell_A": [[8.7772, -4.1051, 0.0], [2.1943, 8.2103, 0.0], [0.0, 0.0, 24.8754]], "boundary_at_z_A": 12.44, "symbols": "Rh Rh Rh Rh Rh Rh Rh Rh Rh Rh Rh Rh Rh Rh Rh Rh Rh Rh Rh Rh Rh Rh Rh Rh Rh Rh Rh Rh Rh Rh Rh Rh Rh Rh Rh Rh Rh Rh Rh Rh Rh Rh Rh Rh Rh Rh Rh Rh Rh Rh Rh Rh Rh Rh Rh Rh Rh Rh Rh Rh Rh Rh Rh Rh Rh Rh Rh Rh Rh Rh Rh Rh Rh Rh Rh Rh Rh Rh Rh Rh Rh Rh Rh Rh Rh Rh Rh Rh Rh Rh Rh Rh Rh Rh Rh Rh Rh Rh Rh Rh Rh Rh Rh Rh Rh Rh Rh Rh Rh Rh Rh Rh Rh Rh Rh Rh Rh Rh Rh Rh Rh Rh Rh Rh Rh Rh Rh Rh Rh Rh Rh Rh Rh Rh Rh Rh Rh Rh Rh Rh Rh Rh Rh Rh F", "lowest_form_A": [[2.66, 3.67, 0.52], [0.66, 5.29, 0.85], [0.54, 2.43, 1.38], [-1.68, 3.95, 1.9], [1.61, 3.95, 22.97], [1.64, 6.53, 23.5], [-0.44, 1.18, 24.03], [-0.63, 3.67, 24.35], [9.25, 3.67, 0.52], [7.24, 5.29, 0.85], [7.12, 2.43, 1.38], [4.9, 3.95, 1.9], [8.19, 3.95, 22.97], [8.22, 6.53, 23.5], [6.14, 1.18, 24.03], [5.96, 3.67, 24.35], [7.05, 7.78, 0.52], [5.04, 9.39, 0.85], [4.93, 6.53, 1.38], [2.71, 8.06, 1.9], [6.0, 8.06, 22.97], [6.02, 10.64, 23.5], [3.95, 5.29, 24.03], [3.76, 7.78, 24.35], [2.74, 5.44, 2.41], [2.73, 2.77, 2.94], [0.53, 4.24, 3.39], [0.54, 1.61, 3.92], [-1.66, 3.08, 4.43], [2.73, 4.53, 4.94], [0.53, 6.0, 5.45], [0.52, 3.36, 5.93], [0.53, 0.74, 6.46], [2.71, 6.31, 6.93], [2.71, 3.67, 7.45], [0.52, 5.13, 7.96], [0.52, 2.49, 8.46], [-1.66, 3.97, 9.02], [2.72, 5.44, 9.46], [2.7, 2.78, 10.0], [0.55, 4.26, 10.49], [0.53, 1.52, 10.89], [2.63, 7.07, 11.58], [2.8, 4.57, 11.87], [-0.44, 4.63, 12.93], [1.82, 3.06, 13.52], [1.71, 5.79, 13.84], [3.92, 4.28, 14.34], [-0.51, 2.8, 15.0], [-0.5, 5.44, 15.41], [1.7, 3.98, 15.94], [1.69, 6.6, 16.4], [3.88, 5.13, 16.9], [-0.52, 3.68, 17.44], [1.68, 2.2, 17.94], [1.68, 4.85, 18.42], [1.67, 7.47, 18.95], [-0.52, 1.89, 19.43], [-0.52, 4.54, 19.93], [1.67, 3.08, 20.45], [1.66, 5.72, 20.96], [3.84, 4.25, 21.48], [-0.55, 2.78, 21.94], [-0.54, 5.44, 22.47], [9.33, 5.44, 2.42], [9.31, 2.77, 2.94], [7.11, 4.25, 3.4], [7.12, 1.61, 3.93], [4.93, 3.08, 4.43], [9.31, 4.54, 4.95], [7.12, 6.0, 5.45], [7.11, 3.37, 5.94], [7.12, 0.74, 6.47], [9.3, 6.32, 6.96], [9.3, 3.66, 7.45], [7.09, 5.13, 7.97], [7.1, 2.49, 8.48], [4.91, 3.97, 9.01], [9.28, 5.42, 9.46], [9.29, 2.76, 9.99], [7.12, 4.26, 10.51], [7.1, 1.68, 11.04], [9.04, 7.04, 11.56], [9.32, 4.5, 11.88], [6.14, 4.53, 12.97], [8.14, 2.93, 13.33], [8.25, 5.77, 13.86], [10.49, 4.24, 14.35], [6.08, 2.78, 14.9], [6.08, 5.43, 15.41], [8.28, 3.97, 15.87], [8.27, 6.6, 16.41], [10.46, 5.12, 16.91], [6.06, 3.67, 17.42], [8.25, 2.21, 17.92], [8.26, 4.84, 18.41], [8.25, 7.47, 18.95], [6.06, 1.89, 19.42], [6.06, 4.54, 19.93], [8.25, 3.08, 20.44], [8.24, 5.72, 20.95], [10.42, 4.24, 21.48], [6.03, 2.78, 21.93], [6.04, 5.44, 22.46], [7.13, 9.54, 2.41], [7.12, 6.88, 2.94], [4.92, 8.35, 3.4], [4.93, 5.72, 3.92], [2.73, 7.18, 4.43], [7.12, 8.65, 4.95], [4.92, 10.1, 5.45], [4.91, 7.47, 5.94], [4.92, 4.84, 6.47], [7.11, 10.42, 6.96], [7.1, 7.78, 7.45], [4.92, 9.24, 7.97], [4.9, 6.59, 8.48], [2.72, 8.05, 8.96], [7.11, 9.55, 9.47], [7.08, 6.89, 9.98], [4.93, 8.36, 10.5], [4.94, 5.79, 11.06], [7.0, 11.17, 11.57], [7.14, 8.67, 11.89], [4.01, 8.67, 12.96], [5.97, 7.02, 13.31], [6.13, 9.87, 13.87], [8.3, 8.36, 14.32], [3.88, 6.89, 14.88], [3.88, 9.5, 15.42], [6.09, 8.06, 15.87], [6.08, 10.7, 16.41], [8.26, 9.24, 16.89], [3.88, 7.76, 17.43], [6.07, 6.31, 17.92], [6.07, 8.95, 18.4], [6.06, 11.58, 18.94], [3.86, 6.0, 19.43], [3.86, 8.64, 19.93], [6.05, 7.18, 20.44], [6.05, 9.82, 20.95], [8.23, 8.35, 21.48], [3.84, 6.88, 21.94], [3.85, 9.54, 22.46], [-0.08, 2.44, 12.74]], "top_of_the_easiest_route_A": [[2.66, 3.67, 0.52], [0.66, 5.29, 0.85], [0.54, 2.43, 1.38], [-1.68, 3.95, 1.9], [1.61, 3.95, 22.97], [1.64, 6.53, 23.5], [-0.44, 1.18, 24.03], [-0.63, 3.67, 24.35], [9.25, 3.67, 0.52], [7.24, 5.29, 0.85], [7.12, 2.43, 1.38], [4.9, 3.95, 1.9], [8.19, 3.95, 22.97], [8.22, 6.53, 23.5], [6.14, 1.18, 24.03], [5.96, 3.67, 24.35], [7.05, 7.78, 0.52], [5.04, 9.39, 0.85], [4.93, 6.53, 1.38], [2.71, 8.06, 1.9], [6.0, 8.06, 22.97], [6.02, 10.64, 23.5], [3.95, 5.29, 24.03], [3.76, 7.78, 24.35], [2.74, 5.44, 2.4], [2.72, 2.77, 2.93], [0.52, 4.25, 3.38], [0.53, 1.62, 3.91], [-1.67, 3.08, 4.42], [2.72, 4.53, 4.93], [0.52, 6.0, 5.44], [0.51, 3.37, 5.91], [0.52, 0.74, 6.43], [2.7, 6.3, 6.92], [2.7, 3.67, 7.43], [0.5, 5.14, 7.96], [0.49, 2.51, 8.39], [-1.69, 3.97, 9.01], [2.7, 5.44, 9.46], [2.69, 2.8, 9.93], [0.52, 4.26, 10.5], [0.36, 1.59, 10.73], [2.62, 7.11, 11.52], [2.8, 4.6, 11.89], [-0.39, 4.52, 12.96], [1.74, 3.27, 13.7], [1.74, 5.86, 13.82], [3.99, 4.3, 14.37], [-0.49, 2.79, 14.92], [-0.47, 5.44, 15.4], [1.71, 4.0, 16.03], [1.72, 6.6, 16.42], [3.91, 5.11, 16.95], [-0.5, 3.68, 17.45], [1.7, 2.21, 17.96], [1.7, 4.87, 18.47], [1.69, 7.48, 18.96], [-0.51, 1.89, 19.43], [-0.51, 4.54, 19.94], [1.68, 3.08, 20.46], [1.67, 5.73, 20.98], [3.85, 4.25, 21.49], [-0.54, 2.78, 21.94], [-0.54, 5.44, 22.47], [9.32, 5.44, 2.41], [9.3, 2.77, 2.93], [7.1, 4.24, 3.4], [7.11, 1.61, 3.92], [4.92, 3.07, 4.42], [9.3, 4.54, 4.94], [7.1, 6.0, 5.45], [7.09, 3.36, 5.94], [7.1, 0.74, 6.47], [9.27, 6.32, 6.94], [9.27, 3.66, 7.43], [7.06, 5.12, 7.95], [7.08, 2.49, 8.48], [4.89, 3.96, 9.01], [9.22, 5.42, 9.43], [9.26, 2.76, 9.99], [7.1, 4.25, 10.5], [7.1, 1.66, 11.08], [9.2, 7.06, 11.56], [9.36, 4.55, 11.89], [6.18, 4.5, 12.97], [8.18, 2.9, 13.3], [8.34, 5.76, 13.86], [10.55, 4.27, 14.36], [6.12, 2.77, 14.9], [6.15, 5.41, 15.44], [8.32, 3.95, 15.87], [8.3, 6.6, 16.41], [10.49, 5.13, 16.9], [6.1, 3.66, 17.44], [8.28, 2.21, 17.93], [8.28, 4.85, 18.41], [8.27, 7.47, 18.95], [6.08, 1.89, 19.43], [6.08, 4.54, 19.93], [8.26, 3.08, 20.45], [8.25, 5.72, 20.95], [10.43, 4.25, 21.48], [6.04, 2.78, 21.94], [6.05, 5.44, 22.46], [7.13, 9.54, 2.41], [7.11, 6.88, 2.94], [4.91, 8.35, 3.4], [4.92, 5.72, 3.92], [2.72, 7.18, 4.42], [7.11, 8.64, 4.95], [4.91, 10.1, 5.44], [4.9, 7.47, 5.93], [4.89, 4.84, 6.45], [7.09, 10.42, 6.96], [7.09, 7.78, 7.46], [4.89, 9.24, 7.96], [4.89, 6.58, 8.46], [2.69, 8.02, 8.91], [7.08, 9.54, 9.49], [7.07, 6.88, 9.99], [4.9, 8.32, 10.47], [4.94, 5.78, 11.08], [6.99, 11.17, 11.57], [7.14, 8.65, 11.91], [4.1, 8.4, 13.06], [6.07, 6.94, 13.34], [6.13, 9.91, 13.89], [8.33, 8.36, 14.32], [3.93, 6.84, 14.95], [3.92, 9.53, 15.42], [6.12, 8.06, 15.87], [6.11, 10.7, 16.42], [8.29, 9.23, 16.9], [3.9, 7.77, 17.45], [6.09, 6.31, 17.93], [6.09, 8.94, 18.41], [6.08, 11.56, 18.97], [3.89, 6.0, 19.45], [3.88, 8.65, 19.94], [6.07, 7.18, 20.45], [6.06, 9.82, 20.96], [8.24, 8.35, 21.48], [3.85, 6.88, 21.94], [3.86, 9.55, 22.47], [1.62, 2.01, 12.18]]}, "run_times": ["search for forms and paths on the learned potential PET-MAD, 23 runs (107 to 145 atoms): 2 to 1,518 s each on 8 vCPUs (AMD EPYC, Intel Xeon).", "search for forms and paths on the learned potential PET-MAD, 2 runs (143 to 145 atoms): 2,373 to 4,524 s each on 16 vCPUs (AMD EPYC).", "r²SCAN relaxations of forms, paths and saddles in the DFT code, 54 runs (143 to 145 atoms): 216 to 9,799 s each on 16 vCPUs (AMD EPYC, AMD EPYC 9755, Intel Xeon, Intel Xeon 6975P-C).", "r²SCAN single point, with a search for lower electronic states, in the DFT code, 27 runs (107 to 145 atoms): 44 to 92 s each on one H100.", "PBEsol stresses of the perfect crystal, for its lattice, in the DFT code (1 atoms): 6 s on 16 vCPUs (AMD EPYC).", "PBEsol single point, with a search for lower electronic states, in the DFT code, 15 runs (107 to 145 atoms): 22 to 48 s each on one H100.", "RPBE stresses of the perfect crystal, for its lattice, in the DFT code (1 atoms): 5 s on 16 vCPUs (AMD EPYC).", "RPBE single point, with a search for lower electronic states, in the DFT code, 15 runs (107 to 145 atoms): 24 to 38 s each on one H100.", "r²SCAN single point, with a search for lower electronic states, in the DFT code, 2 runs (108 to 144 atoms): 765 to 1,915 s each on 16 vCPUs (Intel Xeon, Intel Xeon 6975P-C).", "PBEsol single point, with a search for lower electronic states, in the DFT code (144 atoms): 660 s on 16 vCPUs (AMD EPYC 9R45).", "RPBE single point, with a search for lower electronic states, in the DFT code (144 atoms): 982 s on 16 vCPUs (Intel Xeon 6975P-C).", "r²SCAN relaxations of forms, paths and saddles in the DFT code, 6 runs (107 to 109 atoms): 191 to 1,202 s each on 8 vCPUs (AMD EPYC, Intel Xeon)."]}